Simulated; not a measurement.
{"formula": "Rb2TaCl6", "space_group": "I4/mmm", "property": "magnetic ordering temperature, exchange couplings and magnons", "method": {"name": "r²SCAN+rVV10 fit to collinear orders' energies, with a classical Monte Carlo", "program": "The DFT code and UppASD 6.0.2", "known_error": "On insulators in our tests, it came within a quarter of the measured ordering temperature for 8 of 17, and was mostly too high."}, "notes": ["The couplings are from the energies of collinear orders, with the relaxed crystal held. 10 runs were made, in cells of up to 36 atoms. The k-meshes have 24 to 42 points.", "The Curie–Weiss temperature is much rougher than an ordering temperature, and can have the wrong sign where couplings compete.", "A coupling's neighbours are the number of such pairs that an atom of its first site has, on average.", "With the same couplings, quantum spins S would have mean-field and Curie–Weiss temperatures (S + 1)/S times as large as these classical ones.", "The values leave out spin–orbit coupling.", "The remaining notes are on the crystal's structure and ground state.", "Without a U, the gap in r²SCAN+rVV10 of a compound with moments on an open d shell can be several times too narrow.", "The magnetic orders were compared without spin–orbit coupling, which is strong on Ta, and can change which is lowest.", "r²SCAN+rVV10 can choose the wrong magnetic order, or give one to a crystal that really has none."], "caution": "Some of these results are doubtful; see the notes after them.", "values": {"neel_temperature_K": 11, "mean_field_temperature_K": 26, "curie_weiss_temperature_K": -24, "model_keeps_the_order": true, "magnon_bandwidth_meV": 14, "fastest_magnon_speed_km_per_s": 10, "mean_spins_with_what_they_induce_μB": {"Ta": 1.0}, "chief_couplings": [{"pair": "Ta–Ta", "distance_Å": 6.96, "neighbours": 8, "spins": "half opposed", "J_meV": 0.06}, {"pair": "Ta–Ta", "distance_Å": 7.22, "neighbours": 4, "spins": "opposed", "J_meV": -1.69}]}, "structure": {"cell": {"a": 7.221, "c": 9.463}, "sites": [["Rb", "4d", 0, 0.5, 0.25], ["Ta", "2a", 0, 0, 0], ["Cl", "4e", 0, 0, 0.2505], ["Cl", "8h", 0.2383, 0.2383, 0]], "relaxed_in": "r²SCAN+rVV10", "starting_structure": "a guess, made by putting other elements into another crystal's structure, and relaxing or resizing it with learned potentials"}, "ground_state": {"method": "r²SCAN+rVV10", "program": "dft", "energy_above_hull_meV_per_atom": 0, "magnetic_order": "antiferromagnetic"}, "notes_on_the_results": {"notes": ["They are fitted to E = −Σ J e·e over pairs of unit vectors, so a positive J favours parallel spins. There are 2 couplings, out to 7.2 Å, which take in those of longer bonds. The fit misses the energies by 0.02 meV per spin, where those energies span 7.0 meV per spin.", "All of one atom's couplings add up to: Ta +6.77 meV. In such a sum each counts as positive where it favours this order. In the model, parallel spins lie 6.5 meV per spin above this order, with the structure held.", "In the model this order is stable against every small turn, so no spiral, canting or other order lies lower.", "In one direction its order has next to no stiffness, since its layers or chains are hardly coupled or since couplings cancel, and a lone layer or chain of such spins never quite orders. So the Monte Carlo's figure is only an estimate: the temperature at which the order spreads across the finite sample that was simulated, or across one of its layers. Whether and where the real crystal orders would depend on its anisotropy and on quantum fluctuations, which are left out.", "The magnons are from linear spin-wave theory without anisotropy. The long waves' speed in the slowest direction couldn't be settled."]}, "run_times": {"this_property": ["r²SCAN+rVV10 single point, 8 runs (spin-polarised): from 6 s (18 atoms, 36 k-points) to 60 s (36 atoms, 24 k-points) on 16 vCPUs, summing to 3.1 min.", "r²SCAN+rVV10 single point, 2 runs (18 atoms, 36 k-points, spin-polarised): 16 to 22 s each on 4 vCPUs (Intel Xeon).", "UppASD, classical Heisenberg Monte Carlo temperature scan with the model's ground state and spin waves (2 spins and 12 couplings per cell, supercells of some thousands of spins): 41 s on 16 vCPUs (AMD EPYC).", "Together these used 64 vCPU-minutes."]}}